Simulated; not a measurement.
{"material": "amorphous Ge₃₅Te₆₅", "family": "chalcogenide glasses", "design": {"Ge": 35, "As": 0, "Sb": 0, "Si": 0, "Ga": 0, "chalcogens": {"Te": 100}}, "nominal_atomic_percent": {"Ge": 35, "Te": 65.0}, "method": "One small cell of this glass, which a learned potential quenched from the melt. r²SCAN-D3 in the DFT code relaxed the atoms without spin, in a cell whose volume the potential had set, and HSE06 was run on the result. A gap lies between a cell's highest filled and lowest empty levels at Γ. The gap without tail states leaves about four orbitals per hundred atoms out of each band. The formation energy is from the elements' crystals, with no correction. The quench is many orders of magnitude faster than any real melt's, and the glass has no hydrogen or pores, so a deposited film may be denser or lighter. This composition may crystallise or unmix when it is really melted. In tests r²SCAN-D3 lowered the potential's resting cells by 20 to 75 meV/atom, so the potential's structures are approximate.", "check_against_measurements": "None of these values has been checked against measurements.", "atoms_in_the_cell": {"Ge": 28, "Te": 52}, "shows_crystalline_order": false, "formation_energy_ev_per_atom": 0.048, "r2scan_gap_ev": 0.48, "r2scan_gap_without_tail_states_ev": 0.888, "hse06_gap_ev": 0.691, "hse06_gap_without_tail_states_ev": 1.165, "relaxation": {"converged": true, "steps": 13, "energy_change_ev": -1.761, "largest_force_left_ev_per_angstrom": 0.049}, "structure_from_the_learned_potential": {"cubic_cell_side_angstrom": 13.941, "positions_angstrom": {"Ge": [[10.287, 7.568, 1.824], [2.323, 9.105, 6.988], [6.729, 9.528, 10.621], [3.905, 11.686, 2.582], [6.258, 6.504, 5.543], [3.204, 4.618, 4.219], [5.266, 2.781, 6.551], [13.799, 9.502, 6.967], [1.956, 13.136, 7.788], [9.115, 2.45, 0.82], [5.542, 4.311, 11.556], [13.182, 5.042, 9.78], [2.326, 1.798, 10.246], [13.283, 5.89, 13.742], [5.856, 11.34, 8.011], [11.13, 9.018, 3.758], [0.41, 13.268, 11.153], [8.5, 2.585, 12.299], [9.773, 13.266, 2.374], [10.711, 13.669, 12.904], [3.961, 9.291, 13.733], [0.1, 11.834, 3.611], [9.333, 8.82, 7.37], [2.929, 5.625, 7.796], [7.666, 5.859, 0.192], [8.778, 4.864, 8.166], [6.46, 8.314, 3.171], [9.306, 2.651, 4.711]], "Te": [[1.594, 6.739, 12.691], [5.322, 7.824, 12.003], [2.356, 3.093, 6.128], [2.722, 4.324, 10.522], [13.505, 5.057, 2.303], [10.698, 0.366, 5.297], [3.023, 7.116, 5.273], [13.169, 1.618, 5.14], [7.705, 1.273, 2.746], [4.156, 0.748, 8.715], [1.719, 11.416, 9.855], [3.696, 11.323, 6.424], [12.772, 7.758, 5.34], [10.203, 1.231, 10.847], [5.571, 11.846, 10.559], [7.987, 8.552, 0.831], [8.641, 12.522, 13.922], [2.139, 0.668, 12.583], [12.475, 3.974, 12.193], [8.504, 5.172, 11.657], [2.09, 4.061, 1.908], [3.24, 0.17, 3.364], [11.367, 3.474, 8.305], [0.698, 0.039, 2.195], [11.676, 7.917, 13.577], [13.904, 1.131, 9.22], [12.535, 11.889, 12.431], [9.481, 4.882, 1.9], [9.231, 9.759, 11.324], [12.005, 10.967, 2.206], [13.363, 11.986, 6.197], [2.98, 8.025, 9.209], [1.417, 9.444, 13.106], [4.136, 7.737, 1.945], [1.944, 10.036, 3.19], [5.36, 4.597, 0.333], [6.606, 8.77, 7.991], [13.09, 9.142, 9.485], [6.107, 10.92, 3.777], [7.732, 12.896, 7.046], [9.698, 11.167, 8.996], [5.802, 4.177, 4.072], [4.72, 11.754, 0.105], [12.211, 4.172, 5.738], [5.766, 0.136, 5.317], [5.618, 5.216, 8.014], [8.048, 2.425, 7.175], [9.233, 10.2, 5.04], [11.336, 7.031, 9.471], [8.969, 6.184, 5.782], [11.468, 1.211, 1.079], [6.169, 1.691, 11.628]]}}, "structure_relaxed_by_dft": {"cubic_cell_side_angstrom": 13.941, "positions_angstrom": {"Ge": [[10.265, 7.504, 2.242], [2.49, 9.075, 6.901], [6.582, 9.434, 10.734], [4.164, 11.5, 2.541], [6.166, 6.556, 5.501], [3.161, 4.391, 4.309], [5.555, 2.868, 6.519], [0.06, 9.657, 6.679], [1.812, 13.285, 7.593], [8.938, 2.259, 0.872], [5.424, 4.361, 11.415], [13.035, 5.375, 10.034], [2.35, 1.732, 10.296], [13.11, 5.955, 13.87], [5.708, 11.294, 8.04], [11.06, 9.368, 3.808], [0.387, 13.209, 11.093], [8.288, 2.495, 12.338], [9.75, 13.1, 2.396], [10.609, 13.617, 12.847], [3.954, 9.09, 13.663], [0.29, 11.914, 3.62], [9.311, 9.09, 7.613], [2.908, 5.57, 7.855], [7.841, 5.624, 0.3], [8.682, 5.059, 8.018], [6.29, 8.142, 3.182], [9.34, 2.733, 4.612]], "Te": [[1.288, 6.742, 12.537], [5.376, 7.558, 12.065], [2.633, 2.734, 6.207], [2.529, 4.255, 10.731], [13.346, 4.59, 2.209], [10.907, 0.547, 4.943], [2.726, 6.879, 5.267], [13.344, 1.994, 5.343], [7.603, 1.249, 2.908], [4.281, 0.798, 8.807], [1.605, 11.464, 9.584], [3.697, 11.401, 6.325], [13.123, 8.084, 4.8], [10.064, 1.243, 10.848], [5.337, 11.74, 10.58], [7.982, 8.262, 0.997], [8.524, 12.51, 13.799], [2.127, 0.506, 12.598], [12.178, 4.166, 12.217], [8.525, 5.105, 11.731], [2.142, 4.111, 1.908], [3.591, 0.123, 2.83], [11.412, 3.764, 8.544], [0.886, 0.074, 2.223], [11.698, 8.107, 0.068], [13.879, 1.106, 9.289], [12.413, 11.866, 12.179], [9.694, 4.593, 1.861], [9.081, 9.416, 11.398], [12.117, 11.236, 2.237], [13.418, 12.176, 6.155], [3.058, 8.005, 9.16], [1.439, 9.419, 13.089], [3.96, 7.731, 1.953], [2.06, 10.002, 3.126], [5.569, 4.396, 0.478], [6.582, 8.74, 8.105], [13.089, 9.31, 9.129], [6.392, 10.761, 3.769], [7.491, 13.022, 7.285], [9.592, 11.15, 9.341], [5.806, 4.219, 4.029], [4.928, 11.449, 0.018], [12.44, 4.484, 6.04], [5.651, 0.155, 5.47], [5.594, 5.034, 8.224], [8.257, 2.51, 7.152], [9.642, 10.724, 5.536], [11.28, 7.326, 8.559], [8.882, 6.381, 5.662], [11.35, 1.001, 1.077], [5.984, 1.674, 11.408]]}}, "run_times": ["a learned potential's quench at 0.5 K/ps in LAMMPS, 4 melts to a run, 4 runs (400 atoms): 8,235 to 8,258 s each on 4 vCPUs (AMD EPYC).", "a learned potential's quench of 6 small cells in LAMMPS (80 atoms): 218 s on 4 vCPUs (AMD EPYC).", "r²SCAN-D3 relaxation, 6 runs (80 atoms): 145 to 520 s each on 16 vCPUs (AMD EPYC, Intel Xeon).", "r²SCAN-D3 single point, 6 runs (80 atoms): 10 to 17 s each on 16 vCPUs (AMD EPYC).", "HSE06 single point, 6 runs (80 atoms): 27 to 56 s each on 16 vCPUs (AMD EPYC)."]}